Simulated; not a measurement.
{"formula": "RhCmO3", "space_group": "Pnma", "property": "Bader charges", "method": {"name": "r²SCAN, with Bader's analysis of the density", "program": "our DFT code", "known_error": "In our tests on over 100 crystals, our DFT code's and VASP's mean charges of an element differed by 0.01 e in the median, and by about 0.3 e at most, in perchlorates, where our DFT code's match a calculation with all the electrons."}, "notes": ["A Bader charge is not an oxidation state: in a salt it's usually smaller, and in an alloy it also counts how the atoms share the space.", "Our own script averages the atoms' charges, and gives any maximum of the density on a bond between two like atoms of a non-metal or metalloid to those atoms.", "The values leave out spin–orbit coupling.", "The remaining notes are on the crystal's structure and ground state.", "Nearly all the compounds of Cm from which the hull is built are copies of like elements' compounds, so a missing competing phase is likelier than usual.", "With spin–orbit coupling a gap in r²SCAN is usually too narrow, so it needn't be nearer the real one than the gap without.", "r²SCAN can choose the wrong magnetic order, or give one to a crystal that really has none."], "structure": {"cell": {"a": 5.817, "b": 7.754, "c": 5.344}, "sites": [["Rh", "4a", 0, 0, 0], ["Cm", "4c", 0.0767, 0.25, 0.475], ["O", "4c", 0.4627, 0.25, 0.615], ["O", "8d", 0.1946, 0.5544, 0.6834]], "relaxed_in": "r²SCAN", "starting_structure": "a guess, made by putting other elements into another crystal's structure, with its cell estimated from like compounds, by learned potentials and a fit to DFT's volumes"}, "values": {"mean_charges_e": {"Rh": 1.31, "Cm": 2.13, "O": -1.14}, "mean_basin_volumes_Å3": {"Rh": 11.6, "Cm": 15.9, "O": 10.9}}, "ground_state": {"method": "r²SCAN", "program": "our DFT code", "energy_above_hull_meV_per_atom": 0, "magnetic_order": "antiferromagnetic"}, "notes_on_the_results": {"notes": ["The remaining notes are on the crystal's structure and ground state.", "At its size, the gap in r²SCAN is typically 20 to 40% too narrow, by our tests, and can be under half the real one."]}, "run_times": {"this_property": ["Our DFT code, r²SCAN single point with Bader charges (20 atoms, 160 k-points, spin-polarised): 70 s on 16 vCPUs (Intel Xeon)."]}}